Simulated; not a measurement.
{"formula": "V3MnAl2", "space_group": "P4mm", "property": "magnetic ordering temperature, exchange couplings and magnons", "method": {"name": "r²SCAN linear response, with a classical Monte Carlo", "program": "The DFT code and UppASD 6.0.2"}, "notes": ["The spins are turned slightly, with all the electrons free to relax, and the energy is mapped on E = −Σ J e·e over pairs of unit vectors, so a positive J favours parallel spins.", "The Curie–Weiss temperature is much rougher than an ordering temperature, and can have the wrong sign where couplings compete.", "A coupling's neighbours are the number of such pairs that an atom of its first site has, on average.", "An element's sites are numbered as they come in the structure.", "The remaining notes are on the crystal's structure and ground state.", "r²SCAN can give a metal moments that are too large, or that the real one lacks, and can choose the wrong order.", "r²SCAN's large moments on V made several metals' volumes over 5% too large in our tests."], "values": {"curie_temperature_K": 1580, "mean_field_temperature_K": 3040, "curie_weiss_temperature_K": -2210, "model_keeps_the_order": true, "magnon_bandwidth_meV": 832, "mean_spins_with_what_they_induce_μB": {"V1": 2.32, "V2": 1.06, "V3": 1.26, "Mn": 2.96}, "chief_couplings": [{"pair": "V2–V3", "distance_Å": 2.54, "neighbours": 4, "spins": "opposed", "J_meV": -43.8}, {"pair": "V1–Mn", "distance_Å": 2.56, "neighbours": 4, "spins": "opposed", "J_meV": -170.0}, {"pair": "V3–Mn", "distance_Å": 3.01, "neighbours": 1, "spins": "opposed", "J_meV": -71.6}, {"pair": "V1–V2", "distance_Å": 3.1, "neighbours": 1, "spins": "opposed", "J_meV": -48.2}, {"pair": "V1–V1", "distance_Å": 3.16, "neighbours": 4, "spins": "parallel", "J_meV": 18.4}, {"pair": "V1–V1", "distance_Å": 4.47, "neighbours": 4, "spins": "parallel", "J_meV": 13.3}, {"pair": "V2–V2", "distance_Å": 3.16, "neighbours": 4, "spins": "parallel", "J_meV": -5.9}, {"pair": "Mn–Mn", "distance_Å": 3.16, "neighbours": 4, "spins": "parallel", "J_meV": 16.2}]}, "structure": {"cell": {"a": 3.161, "c": 8.567}, "sites": [["V", "1a", 0, 0, 0], ["V", "1a", 0, 0, 0.3619], ["V", "1b", 0.5, 0.5, 0.5028], ["Mn", "1b", 0.5, 0.5, 0.8541], ["Al", "1a", 0, 0, 0.6775], ["Al", "1b", 0.5, 0.5, 0.1833]], "relaxed_in": "r²SCAN", "starting_structure": "a guess, made by putting other elements into another crystal's structure, and relaxing or resizing it with learned potentials"}, "ground_state": {"method": "r²SCAN", "program": "dft", "energy_above_hull_meV_per_atom": null, "magnetic_order": "ferrimagnetic"}, "notes_on_the_results": {"notes": ["In this calculation it is a metal. The moment on Al1 (0.12 μB) counts as induced, and not as a spin. Induced moments are by Hirshfeld's partitioning.", "All of one atom's couplings add up to: V1 +916, V2 +149, V3 +165, Mn +741 meV. In such a sum each counts as positive where it favours this order. The model fades them out between 12 and 24 Å, and each sum is of the faded ones, though the chief couplings are given whole. In the model, parallel spins lie 470 meV per spin above this order, with the structure held.", "This order isn't quite stable in the model, but cooling it in UppASD finds nothing that is lower by a thousandth of its energy. But the DFT code, with all the couplings that its k-mesh gives and none faded out, warned that the order is unstable. So it is doubtful that the order holds, though the model keeps it.", "Near its ordering temperature its more weakly coupled spins have lost most of their order, which loosens the ties among the rest. So that temperature is from a second Monte Carlo, on a larger sample that is shaped for the stiffness left there. It is only an estimate, and may be the temperature at which the order spreads across one of that sample's layers. Pairs with the small moments of V2 carry 29% of the couplings. Such moments change their size as they turn, which the model leaves out, so the temperatures are rough. In a ferrimagnet the Curie–Weiss temperature describes only the susceptibility far above the transition, and says little about the transition itself.", "The magnons are from linear spin-wave theory without anisotropy, and some spins twist almost freely, at least in one direction, so no stiffness is given for the long waves. The higher magnons would be broadened by the electrons' spin flips.", "The response is on a k-mesh of 1,024 points, with a smearing of 0.1 eV.", "A metal's distant couplings converge slowly. In our test on 142 metals of up to 16 atoms, by the force theorem, a k-mesh 1.5 times as fine, with the couplings faded out by 36 Å, changed the mean-field temperature by a median 1%. It changed those stiffnesses and magnon speeds that we would give as values by a median 3%, and one in ten by over 14%, and it reversed the order's stability against small turns in 9 of the metals.", "The remaining notes are on the crystal's structure and ground state.", "The energy above the hull isn't given, since it didn't pass our checks."]}, "run_times": {"this_property": ["r²SCAN single point (6 atoms, 196 k-points, spin-polarised, light settings): 9 s on 4 vCPUs (AMD EPYC).", "r²SCAN single point with exchange couplings (6 atoms, 1,024 k-points, spin-polarised): 11 min on 4 vCPUs (Intel Xeon).", "UppASD, classical Heisenberg Monte Carlo temperature scan with the model's ground state and spin waves (4 spins and 5,364 couplings per cell, supercells of some thousands of spins): 15 min on 4 vCPUs (AMD EPYC).", "UppASD, classical Heisenberg Monte Carlo temperature scan on a larger sample (a supercell of some tens of thousands of spins): 30 min on 16 vCPUs (AMD EPYC).", "Together these used 9.9 vCPU-hours."]}}